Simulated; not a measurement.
{"material": "F-43m ZnS(110) on P2₁/m HfSe₃(001)", "family": "junctions of semiconductors and insulators", "design": {"substrate": "HfSe3", "film": "ZnS", "fit": 1}, "method": "One abrupt interface between two stoichiometric slabs in vacuum, at 0 K, with the film strained to the substrate. Indices are on the axes of each space group's standard setting. Each crystal was relaxed beforehand in r²SCAN+rVV10 in VASP. The learned potential PET-MAD ranked its faces and endings, and with D3 chose the arrangement, and but for magnetic metals and some other magnets set the film's thinning and inner displacements and each slab's far face, which DFT holds as they are. r²SCAN+rVV10 in our DFT code (PAW, 480 eV, dipole correction) relaxed up to 6 Å on each side of the interface, and the same atoms of each slab alone, for up to three pairs of endings. The values are those of the pair with the highest work of separation less the cost of its two cuts, which is the potential's less what the bare slabs gain in DFT. Band edges are those of the unstrained bulk crystals in HSE06, plus any spin–orbit shift from r²SCAN in VASP, lined up by the atoms' potentials in each slab's middle, and followed to the interface along any field there.", "check_against_measurements": {"summary": "The valence offsets were compared with published measurements on 103 pairs, whatever face was measured, and the conduction offsets on 40, many of them derived from measured gaps. They were 0.91 and 0.93 eV off (root mean square). Half of the valence offsets were within 0.38 eV, but 19 missed by over 1 eV, and the worst by 3.9 eV. Sorted afterwards, those with a face that is said to be made neutral by a partly filled plane, or with a warning of a field, did no better than predicting no change, and those with a gap of over 6 eV were about 1.2 eV off. The work and the dipole are unchecked. About a fifth of the library was added after this comparison: most of its magnets, ordered alloys and semimetals, every crystal of over 24 atoms, and those with Pr, Nd or a noble gas.", "properties": {"valence offset": {"bar": "missed, with a mean error in a change of 0.92 eV, against a bar of 0.35 and 1.76 for predicting no change", "least_change_taken_as_resolved": "0.95 eV"}, "conduction offset": {"bar": "missed, with a mean error in a change of 0.70 eV, against a bar of 0.35 and 1.42 for predicting no change", "least_change_taken_as_resolved": "0.95 eV"}}}, "known_limit": "Our DFT code often warns that a k-mesh, which is shifted off Γ, lacks the crystal's symmetry. For 107 bulk crystals with that warning, the HSE06 gaps were within 0.1 eV of VASP's. Its effect on the slabs is untested.", "warnings": ["Nothing tests how far the two crystals would react in time, or whether this interface could be grown. Other faces, endings or oxygen contents can give very different values."], "substrate": {"formula": "HfSe3", "space_group": "P2_1/m", "lattice_lengths_A": [5.377, 3.723, 9.495], "face": "(001)", "cells_in_the_ending": 1, "outer_planes_before_relaxing": "Se₂, Hf at 1.6 Å, Se at 2.6 Å", "on_the_relaxed_bare_face": "each element's outermost atom lies at a depth of 0.0 Å for Se and 1.6 Å for Hf", "hse06_gap_eV": 0.83, "r2scan_rvv10_gap_without_spin_orbit_coupling_eV": 0.45, "spin_orbit_coupling_included": true, "bare_ionisation_energy_eV": 5.65, "bare_electron_affinity_eV": 4.82}, "film": {"formula": "ZnS", "space_group": "F-43m", "lattice_lengths_A": [5.37, 5.37, 5.37], "face": "(110)", "cells_in_the_ending": 1, "outer_planes_before_relaxing": "ZnS, ZnS at 1.9 Å", "on_the_relaxed_bare_face": "each element's outermost atom lies at a depth of 0.0 Å for S and 0.6 Å for Zn", "note": "The lattice lengths are the unstrained crystal's, and the bare levels the strained film's.", "hse06_gap_eV": 3.4, "r2scan_rvv10_gap_without_spin_orbit_coupling_eV": 2.7, "spin_orbit_coupling_included": true, "bare_ionisation_energy_eV": 6.78, "bare_electron_affinity_eV": 3.38}, "fit": "1 cell of ZnS(110) on 1 of HfSe₃(001), with [1-10] along [010], in 20.0 Å² and 44 atoms; the film is strained by +0.1% and −2.0% in the plane and +0.6% along its normal", "values": {"valence_offset_eV": -0.41, "conduction_offset_eV": 2.17, "work_of_separation_J_per_m2": 0.33, "shortest_distance_across_A": 3.07, "interface_dipole_eV": 0.73, "alignment": "straddling (type I), with the lower conduction edge in HfSe₃ and the higher valence edge in HfSe₃"}, "standard_errors": {}, "definitions": {"valence_offset_eV": "The film's valence edge less the substrate's.", "conduction_offset_eV": "The film's conduction edge less the substrate's.", "work_of_separation_J_per_m2": "The energy to part the interface into two relaxed slabs, with the film still strained.", "shortest_distance_across_A": "The shortest distance between an atom of the substrate and one of the film.", "interface_dipole_eV": "How far joining raises the film's levels against the substrate's, from where a common vacuum level puts them."}, "search": ["the learned potential PET-MAD, with D3's dispersion, relaxed 32 placings, and has a work of separation of 0.39 J/m² for this one", "HfSe₃ ends, before relaxing and in one cell of its face, in Se₂, Hf at 1.6 Å, Se at 2.6 Å", "ZnS ends, before relaxing and in one cell of its face, in ZnS, ZnS at 1.9 Å"], "other_endings": [], "bonding": "shortest distance across 3.07 Å (Zn–Se, the film's atom first); contacts within 1.17 times their covalent radii and 0.7 Å of both atoms' shortest: none", "structure": {"cell_A": [[3.723, 0.0, 0.0], [0.0, 5.377, 0.0], [0.0, 0.0, 60.48]], "symbols": "Se Se Hf Se Se Hf Se Se Se Se Hf Se Se Hf Se Se Se Se Hf Se Se Hf Se Se Zn S Zn S Zn S Zn S Zn S Zn S Zn S Zn S Zn S Zn S", "substrate_atoms": 24, "positions_from_the_learned_potential_A": [[0.93, 5.16, 7.73], [0.92, 2.14, 7.75], [2.79, 0.96, 9.35], [2.79, 3.65, 10.34], [0.93, 0.96, 11.32], [0.93, 3.65, 12.31], [2.79, 2.45, 13.91], [2.79, 4.82, 13.94], [0.93, 1.01, 17.15], [0.93, 3.38, 17.18], [2.79, 2.18, 18.78], [2.79, 4.88, 19.76], [0.93, 2.18, 20.75], [0.93, 4.88, 21.73], [2.79, 3.68, 23.32], [2.79, 0.67, 23.36], [0.93, 2.24, 26.57], [0.93, 4.61, 26.6], [2.79, 3.42, 28.2], [2.79, 0.72, 29.18], [0.93, 3.42, 30.17], [0.93, 0.72, 31.15], [2.8, 5.02, 32.92], [2.79, 1.98, 32.6], [0.93, 1.39, 52.17], [2.8, 0.3, 52.75], [2.8, 4.46, 50.79], [0.94, 3.09, 50.68], [0.94, 1.76, 48.77], [2.8, 0.38, 48.82], [2.8, 4.46, 46.89], [0.94, 3.09, 46.89], [0.94, 1.77, 44.98], [2.8, 0.4, 44.98], [2.8, 4.46, 43.07], [0.94, 3.09, 43.07], [0.94, 1.77, 41.16], [2.8, 0.4, 41.16], [2.8, 4.45, 39.25], [0.94, 3.08, 39.25], [0.94, 1.78, 37.3], [2.8, 0.4, 37.35], [2.79, 4.2, 35.71], [0.93, 3.0, 35.37]], "relaxed_positions_A": [[0.93, 5.16, 7.73], [0.92, 2.14, 7.75], [2.79, 0.96, 9.35], [2.79, 3.65, 10.34], [0.93, 0.96, 11.32], [0.93, 3.65, 12.31], [2.79, 2.45, 13.91], [2.79, 4.82, 13.94], [0.93, 1.01, 17.15], [0.93, 3.38, 17.18], [2.79, 2.18, 18.78], [2.79, 4.88, 19.76], [0.93, 2.18, 20.75], [0.93, 4.88, 21.73], [2.79, 3.68, 23.32], [2.79, 0.67, 23.36], [0.93, 2.24, 26.57], [0.93, 4.61, 26.6], [2.79, 3.42, 28.2], [2.79, 0.72, 29.17], [0.93, 3.43, 30.16], [0.93, 0.73, 31.14], [2.79, 5.04, 32.91], [2.79, 2.0, 32.6], [0.93, 1.37, 52.25], [2.79, 0.28, 52.83], [2.8, 4.45, 50.87], [0.93, 3.07, 50.76], [0.93, 1.74, 48.85], [2.8, 0.36, 48.9], [2.8, 4.44, 46.97], [0.93, 3.07, 46.97], [0.93, 1.75, 45.06], [2.8, 0.38, 45.06], [2.8, 4.44, 43.15], [0.93, 3.07, 43.15], [0.93, 1.75, 41.24], [2.8, 0.38, 41.24], [2.8, 4.43, 39.34], [0.93, 3.06, 39.32], [0.93, 1.76, 37.37], [2.79, 0.38, 37.43], [2.79, 4.14, 35.85], [0.93, 2.96, 35.43]], "largest_force_eV_per_A": 0.018}, "run_times": ["structure search with the learned potential PET-MAD and D3 (44 atoms): 117 s on 16 vCPUs (AMD EPYC).", "r²SCAN+rVV10 potentials and edges of a bulk crystal in our DFT code, 2 runs (2 to 8 atoms): 4 to 6 s each on 16 vCPUs (AMD EPYC).", "HSE06 band edges of a bulk crystal in our DFT code, 2 runs (2 to 8 atoms): 9 to 15 s each on 16 vCPUs (AMD EPYC, Intel Xeon).", "r²SCAN+rVV10 relaxation of a slab in our DFT code, 3 runs (20 to 44 atoms): 11 to 82 s each on 16 vCPUs (AMD EPYC).", "r²SCAN+rVV10 single point of a slab in our DFT code, 3 runs (20 to 44 atoms): 10 to 37 s each on 16 vCPUs (AMD EPYC)."]}